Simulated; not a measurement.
{"series": "Thermal ALD from Mo((CH3)3CN)2(N(CH3)2)2 and H2O", "what_changes": "the film or its face", "about": "These values are gathered from the members' own records, and the series may have further members that aren't given here. A pair of members is compared in the methods that have both. The methods disagree on it if two put it in opposite orders, each by more than any stated margin, and it's otherwise too close to tell if one is within that margin. Signs are counted likewise. A percentage is null where the mean size is within the margin. Agreement between methods doesn't show that they're right.", "quantities": [{"quantity": "the lowest temperature at which the film grows, limited or not, in K", "methods_and_checks": ["Our own mean-field simulations of thermal ALD on one face of the film, every 25 °C from 50 to 650 °C, with rate constants from plane-wave DFT: rev-vdW-DF2's structures and vibrations, and each functional's single points. Doses are 10 Pa of the precursor for 2 s and 100 Pa of each co-reactant for 10 s. optB88-vdW is close kin to rev-vdW-DF2, and RPBE has no dispersion, which can give a molecule a false barrier to landing. The model has only the film's own surface and buries free carbon only where a quantity says so, so it can miss the decomposition that ends a real window. It assumes that by-products never return, so that an uphill cycle can run, that a dose of Si or B limits itself, and that just one layer of a compound film can react in a cycle, and mixes freely. It also assumes that H and a co-reactant's own species don't crowd the precursor's, though in DFT's layers they do. Many windows rest on that, so a note gives rev-vdW-DF2's value with shared crowding where it differs. Each cycle has its own list of steps, whose choice can change a carbon-bearing precursor's growth hundreds of times, and decide whether there is any. A full layer can jam, since a step's products need their whole size in it, which can give a false lack of growth. Growth can be very sensitive to those sizes: making one residue 7% smaller cut one cycle's a hundredfold, and giving fragments that differ only in H their own sizes, in place of one, moved some onsets by over 200 K, in several functionals alike. Growth counts as the film's where it's near its composition, the precursor doesn't go on depositing with its residues, and no one foreign solid stays favoured, with over one atom a nm² of its foreign elements on the face, through all the doses (in unlimited growth, the precursor's) of the last cycle, or of most of the last ones where they swing. One usually is after some dose, so a real film may be impure. Growth doesn't count as self-limited where a longer dose of the precursor, or of a co-reactant with Al or Zn, was found to raise the deposit steeply, to several layers. All four functionals put every checked deposition from a halide, a carbonyl or RuO4 too far uphill, by about half of its enthalpy's mean size, so a lack of growth, or etching, may be false even where they agree. This model missed our pass mark against published processes (70% of each outcome right, and temperatures within 50 K, better than guessing their median and 75% in order). So did an earlier version, whose cases guided its changes. It ran at its own doses, on flat faces, and is fitted to no case, but wasn't built blind to any. Growth counted, self-limited or not, at any temperature that the paper tried, unless one foreign solid stayed favoured. The figures are rev-vdW-DF2's. Its new cases are too few for a pass. Of 6 processes that grew the metal, it grew it in 3, but all of those are just old cases with one more dose. In 6 that grew an oxide or a nitride, it grew no metal, but nothing else either. For 7 precursors, its temperatures of decomposition were a mean 219 K from the published ones (42% of the absolute temperature; +162 K with its sign), or 120 K (23%; +40 K) if their carbon can become graphite, against 85 K for guessing their median. Many of the published ones are only upper bounds, and one is disputed. On the old cases, which are no test of the changes, it grew the metal in 19 of the 24 that did (RPBE in 4, and rev-vdW-DF2 in 2 if every adsorbate crowds every other), and wrongly in 3 of the 11 that didn't. It was off by 78 K (16%; +58 K) in 18 lowest reported temperatures of growth, against 47 K for guessing, and by 267 K (50%; +255 K) in 8 of decomposition, or 126 K (24%; +37 K) with graphite, against 86 K. Temperatures outside 50 to 650 °C count as those ends, and without graphite 9 of the 15 precursors didn't decompose below 650 °C. Most of the processes that grew the metal burn the ligands of Ru, Rh or Ir, and none confirms the model's growth from a chloride, or of a silicide or an aluminide. The model also missed our pass mark on published processes for Co, Cu, Ni, Pt, W and four nitrides, with no silicide or aluminide among them. They were listed beforehand, but the model was then changed after runs on closely related cycles, and a few weren't calculated. In rev-vdW-DF2 it grew the metal in 13 of 15 that did (7 if every adsorbate crowds every other, and 4 in RPBE), though two of those were only a Cu precursor's own decomposition. The count stayed at 13 until more of nitrogen's steps were added, which made it 14, but that came after these results had been seen, so the gain is no test. It grew the metal in just 2 of 12 more that had been set aside as poorer tests. It grew a conducting nitride in 2 of 10 that did, and only from 450 °C. Of 28 that gave an oxide, another nitride or nothing, it wrongly grew the conductor in 11 (4 with that crowding), and nothing in 14. With O₂ or O₃ as the only co-reactant, all 12 processes of Co, Cu, Ni and W really gave oxides, but it gave the metal in 7. It was off by a mean 122 K (23% of the absolute temperature; +89 K with its sign) in 11 lowest reported temperatures of growth, most of all on the nitrides, against 79 K for guessing their median. In 11 temperatures of decomposition, many only bounds and none on Cu or Ni, it was off by 264 K (51%; +264 K), or 135 K (26%; +84 K) with graphite, against 66 K. Those figures count as 650 °C the 2 that didn't grow below that, and the 7 that didn't decompose (1 with graphite)."], "members": [{"member": "Mo(110)", "note": "None up to 923 K in RPBE. With shared crowding, none. At 550 °C rev-vdW-DF2 favours solid MoC after Mo((CH3)3CN)2(N(CH3)2)2, by 0.26 eV an atom; and MoO2 after H2O, by 0.87 eV an atom. The model keeps such atoms on top, for another dose to remove, so a real film may be less pure, or that solid. The precursor's carbon has no sink in the model's main runs, so any that stays shuts the face, and limits the growth by assumption. A lack of deposition by the precursor alone, or a window's upper end, is therefore no sign that it's stable. In the other limit, if its carbon can also become graphite with no barrier, which may be too easy, the precursor alone first goes on depositing at 550 °C in rev-vdW-DF2. Only bare C atoms and chains become graphite, so any other fragments can jam the face, and delay that by over 100 K. Near or below the simulated amounts of C* and O*, DFT's layers rebuild the face or react, so their saturation is unsure, and a real face may go on reacting.", "rev-vdW-DF2": 823.0, "r²SCAN+rVV10": 898.0, "optB88-vdW": 848.0}, {"member": "Mo(111)", "note": "None up to 923 K in RPBE. With shared crowding, none. The cycles already deposit from 498 K in rev-vdW-DF2 (solid MoO2), 523 K in r²SCAN+rVV10 (solid MoO2) and 523 K in optB88-vdW (solid MoO2), and only the favouring of that solid keeps this from counting. How much of it would form wasn't calculated. At 375 °C rev-vdW-DF2 favours solid MoC after Mo((CH3)3CN)2(N(CH3)2)2, by 0.28 eV an atom; and MoO2 after H2O, by 0.63 eV an atom. The model keeps such atoms on top, for another dose to remove, so a real film may be less pure, or that solid. The precursor's carbon has no sink in the model's main runs, so any that stays shuts the face, and limits the growth by assumption. A lack of deposition by the precursor alone, or a window's upper end, is therefore no sign that it's stable. In the other limit, if its carbon can also become graphite with no barrier, which may be too easy, the precursor alone first goes on depositing at 225 °C in rev-vdW-DF2. Only bare C atoms and chains become graphite, so any other fragments can jam the face, and delay that by over 100 K. Near or below the simulated amounts of N* and O*, DFT's layers rebuild the face or react, so their saturation is unsure, and a real face may go on reacting.", "rev-vdW-DF2": 623.0, "r²SCAN+rVV10": 673.0, "optB88-vdW": 648.0}, {"member": "Mo(321)", "note": "None up to 923 K in RPBE. With shared crowding, none. The cycles already deposit from 598 K in rev-vdW-DF2 (solid MoO2), 598 K in r²SCAN+rVV10 (solid MoO2) and 598 K in optB88-vdW (solid MoO2), and only the favouring of that solid keeps this from counting. How much of it would form wasn't calculated. At 375 °C rev-vdW-DF2 favours solid MoC after Mo((CH3)3CN)2(N(CH3)2)2, by 0.28 eV an atom; and MoO2 after H2O, by 0.39 eV an atom. The model keeps such atoms on top, for another dose to remove, so a real film may be less pure, or that solid. In the model all sites are alike, and each fragment and top has the best place that was found, so on this face every site can act as the step's edge, and the terraces have no paths of their own. The precursor's carbon has no sink in the model's main runs, so any that stays shuts the face, and limits the growth by assumption. A lack of deposition by the precursor alone, or a window's upper end, is therefore no sign that it's stable. In the other limit, if its carbon can also become graphite with no barrier, which may be too easy, the precursor alone first goes on depositing at 325 °C in rev-vdW-DF2. Only bare C atoms and chains become graphite, so any other fragments can jam the face, and delay that by over 100 K. Near or below the simulated amounts of C* and O*, DFT's layers rebuild the face or react, so their saturation is unsure, and a real face may go on reacting.", "rev-vdW-DF2": 623.0, "r²SCAN+rVV10": 648.0, "optB88-vdW": 623.0}], "agreement": {"margin": 25.0, "all methods": {"on_each_member's_sign": {"agree": 3, "disagree": 0}, "on_each_pair's_order": {"agree": 2, "disagree": 0, "too_close_to_tell": 1}}, "r²SCAN+rVV10 against rev-vdW-DF2": {"on_each_member's_sign": {"agree": 3, "disagree": 0}, "on_each_pair's_order": {"agree": 2, "disagree": 0, "too_close_to_tell": 1}, "mean_difference": 50.0, "mean_absolute_difference_as_percent_of_the_mean_size": 7.2, "mean_absolute_difference_in_changes_between_members_as_percent_of_their_mean_size": 25.0}, "optB88-vdW against rev-vdW-DF2": {"on_each_member's_sign": {"agree": 3, "disagree": 0}, "on_each_pair's_order": {"agree": 2, "disagree": 0, "too_close_to_tell": 1}, "mean_difference": 16.7, "mean_absolute_difference_as_percent_of_the_mean_size": 2.4, "mean_absolute_difference_in_changes_between_members_as_percent_of_their_mean_size": 12.5}}}, {"quantity": "the lowest temperature at which one dose of the precursor by itself leaves a C atom a nm² in broken ligands, in K", "methods_and_checks": ["Our own mean-field simulations of thermal ALD on one face of the film, every 25 °C from 50 to 650 °C, with rate constants from plane-wave DFT: rev-vdW-DF2's structures and vibrations, and each functional's single points. Doses are 10 Pa of the precursor for 2 s and 100 Pa of each co-reactant for 10 s. optB88-vdW is close kin to rev-vdW-DF2, and RPBE has no dispersion, which can give a molecule a false barrier to landing. The model has only the film's own surface and buries free carbon only where a quantity says so, so it can miss the decomposition that ends a real window. It assumes that by-products never return, so that an uphill cycle can run, that a dose of Si or B limits itself, and that just one layer of a compound film can react in a cycle, and mixes freely. It also assumes that H and a co-reactant's own species don't crowd the precursor's, though in DFT's layers they do. Many windows rest on that, so a note gives rev-vdW-DF2's value with shared crowding where it differs. Each cycle has its own list of steps, whose choice can change a carbon-bearing precursor's growth hundreds of times, and decide whether there is any. A full layer can jam, since a step's products need their whole size in it, which can give a false lack of growth. Growth can be very sensitive to those sizes: making one residue 7% smaller cut one cycle's a hundredfold, and giving fragments that differ only in H their own sizes, in place of one, moved some onsets by over 200 K, in several functionals alike. Growth counts as the film's where it's near its composition, the precursor doesn't go on depositing with its residues, and no one foreign solid stays favoured, with over one atom a nm² of its foreign elements on the face, through all the doses (in unlimited growth, the precursor's) of the last cycle, or of most of the last ones where they swing. One usually is after some dose, so a real film may be impure. Growth doesn't count as self-limited where a longer dose of the precursor, or of a co-reactant with Al or Zn, was found to raise the deposit steeply, to several layers. All four functionals put every checked deposition from a halide, a carbonyl or RuO4 too far uphill, by about half of its enthalpy's mean size, so a lack of growth, or etching, may be false even where they agree. This model missed our pass mark against published processes (70% of each outcome right, and temperatures within 50 K, better than guessing their median and 75% in order). So did an earlier version, whose cases guided its changes. It ran at its own doses, on flat faces, and is fitted to no case, but wasn't built blind to any. Growth counted, self-limited or not, at any temperature that the paper tried, unless one foreign solid stayed favoured. The figures are rev-vdW-DF2's. Its new cases are too few for a pass. Of 6 processes that grew the metal, it grew it in 3, but all of those are just old cases with one more dose. In 6 that grew an oxide or a nitride, it grew no metal, but nothing else either. For 7 precursors, its temperatures of decomposition were a mean 219 K from the published ones (42% of the absolute temperature; +162 K with its sign), or 120 K (23%; +40 K) if their carbon can become graphite, against 85 K for guessing their median. Many of the published ones are only upper bounds, and one is disputed. On the old cases, which are no test of the changes, it grew the metal in 19 of the 24 that did (RPBE in 4, and rev-vdW-DF2 in 2 if every adsorbate crowds every other), and wrongly in 3 of the 11 that didn't. It was off by 78 K (16%; +58 K) in 18 lowest reported temperatures of growth, against 47 K for guessing, and by 267 K (50%; +255 K) in 8 of decomposition, or 126 K (24%; +37 K) with graphite, against 86 K. Temperatures outside 50 to 650 °C count as those ends, and without graphite 9 of the 15 precursors didn't decompose below 650 °C. Most of the processes that grew the metal burn the ligands of Ru, Rh or Ir, and none confirms the model's growth from a chloride, or of a silicide or an aluminide. The model also missed our pass mark on published processes for Co, Cu, Ni, Pt, W and four nitrides, with no silicide or aluminide among them. They were listed beforehand, but the model was then changed after runs on closely related cycles, and a few weren't calculated. In rev-vdW-DF2 it grew the metal in 13 of 15 that did (7 if every adsorbate crowds every other, and 4 in RPBE), though two of those were only a Cu precursor's own decomposition. The count stayed at 13 until more of nitrogen's steps were added, which made it 14, but that came after these results had been seen, so the gain is no test. It grew the metal in just 2 of 12 more that had been set aside as poorer tests. It grew a conducting nitride in 2 of 10 that did, and only from 450 °C. Of 28 that gave an oxide, another nitride or nothing, it wrongly grew the conductor in 11 (4 with that crowding), and nothing in 14. With O₂ or O₃ as the only co-reactant, all 12 processes of Co, Cu, Ni and W really gave oxides, but it gave the metal in 7. It was off by a mean 122 K (23% of the absolute temperature; +89 K with its sign) in 11 lowest reported temperatures of growth, most of all on the nitrides, against 79 K for guessing their median. In 11 temperatures of decomposition, many only bounds and none on Cu or Ni, it was off by 264 K (51%; +264 K), or 135 K (26%; +84 K) with graphite, against 66 K. Those figures count as 650 °C the 2 that didn't grow below that, and the 7 that didn't decompose (1 with graphite)."], "members": [{"member": "Mo(110)", "note": "None up to 923 K in RPBE. Perhaps lower in rev-vdW-DF2, r²SCAN+rVV10 and optB88-vdW. The precursor's carbon has no sink in the model's main runs, so any that stays shuts the face, and limits the growth by assumption. A lack of deposition by the precursor alone, or a window's upper end, is therefore no sign that it's stable. In the other limit, if its carbon can also become graphite with no barrier, which may be too easy, the precursor alone first goes on depositing at 550 °C in rev-vdW-DF2. Only bare C atoms and chains become graphite, so any other fragments can jam the face, and delay that by over 100 K. Near or below the simulated amounts of C*, DFT's layers rebuild the face or react, so their saturation is unsure, and a real face may go on reacting.", "rev-vdW-DF2": 323.0, "r²SCAN+rVV10": 323.0, "optB88-vdW": 323.0}, {"member": "Mo(111)", "note": "None up to 923 K in RPBE. Perhaps lower in rev-vdW-DF2, r²SCAN+rVV10 and optB88-vdW. The precursor's carbon has no sink in the model's main runs, so any that stays shuts the face, and limits the growth by assumption. A lack of deposition by the precursor alone, or a window's upper end, is therefore no sign that it's stable. In the other limit, if its carbon can also become graphite with no barrier, which may be too easy, the precursor alone first goes on depositing at 225 °C in rev-vdW-DF2. Only bare C atoms and chains become graphite, so any other fragments can jam the face, and delay that by over 100 K. Near or below the simulated amounts of N*, DFT's layers rebuild the face or react, so their saturation is unsure, and a real face may go on reacting.", "rev-vdW-DF2": 323.0, "r²SCAN+rVV10": 323.0, "optB88-vdW": 323.0}, {"member": "Mo(321)", "note": "Perhaps lower in rev-vdW-DF2, r²SCAN+rVV10, optB88-vdW and RPBE. In the model all sites are alike, and each fragment and top has the best place that was found, so on this face every site can act as the step's edge, and the terraces have no paths of their own. The precursor's carbon has no sink in the model's main runs, so any that stays shuts the face, and limits the growth by assumption. A lack of deposition by the precursor alone, or a window's upper end, is therefore no sign that it's stable. In the other limit, if its carbon can also become graphite with no barrier, which may be too easy, the precursor alone first goes on depositing at 325 °C in rev-vdW-DF2. Only bare C atoms and chains become graphite, so any other fragments can jam the face, and delay that by over 100 K. Near or below the simulated amounts of C*, DFT's layers rebuild the face or react, so their saturation is unsure, and a real face may go on reacting.", "rev-vdW-DF2": 323.0, "r²SCAN+rVV10": 323.0, "optB88-vdW": 323.0, "RPBE": 323.0}], "agreement": {"margin": 25.0, "all methods but RPBE": {"on_each_member's_sign": {"agree": 3, "disagree": 0}, "on_each_pair's_order": {"agree": 0, "disagree": 0, "too_close_to_tell": 3}}, "all methods": {"on_each_member's_sign": {"agree": 3, "disagree": 0}, "on_each_pair's_order": {"agree": 0, "disagree": 0, "too_close_to_tell": 3}}, "r²SCAN+rVV10 against rev-vdW-DF2": {"on_each_member's_sign": {"agree": 3, "disagree": 0}, "on_each_pair's_order": {"agree": 0, "disagree": 0, "too_close_to_tell": 3}, "mean_difference": 0.0, "mean_absolute_difference_as_percent_of_the_mean_size": 0.0, "mean_absolute_difference_in_changes_between_members_as_percent_of_their_mean_size": null}, "optB88-vdW against rev-vdW-DF2": {"on_each_member's_sign": {"agree": 3, "disagree": 0}, "on_each_pair's_order": {"agree": 0, "disagree": 0, "too_close_to_tell": 3}, "mean_difference": 0.0, "mean_absolute_difference_as_percent_of_the_mean_size": 0.0, "mean_absolute_difference_in_changes_between_members_as_percent_of_their_mean_size": null}}}, {"quantity": "the lowest temperature at which the precursor by itself goes on depositing if its carbon can also become graphite with no barrier, in K", "methods_and_checks": ["Our own mean-field simulations of thermal ALD on one face of the film, every 25 °C from 50 to 650 °C, with rate constants from plane-wave DFT: rev-vdW-DF2's structures and vibrations, and each functional's single points. Doses are 10 Pa of the precursor for 2 s and 100 Pa of each co-reactant for 10 s. optB88-vdW is close kin to rev-vdW-DF2, and RPBE has no dispersion, which can give a molecule a false barrier to landing. The model has only the film's own surface and buries free carbon only where a quantity says so, so it can miss the decomposition that ends a real window. It assumes that by-products never return, so that an uphill cycle can run, that a dose of Si or B limits itself, and that just one layer of a compound film can react in a cycle, and mixes freely. It also assumes that H and a co-reactant's own species don't crowd the precursor's, though in DFT's layers they do. Many windows rest on that, so a note gives rev-vdW-DF2's value with shared crowding where it differs. Each cycle has its own list of steps, whose choice can change a carbon-bearing precursor's growth hundreds of times, and decide whether there is any. A full layer can jam, since a step's products need their whole size in it, which can give a false lack of growth. Growth can be very sensitive to those sizes: making one residue 7% smaller cut one cycle's a hundredfold, and giving fragments that differ only in H their own sizes, in place of one, moved some onsets by over 200 K, in several functionals alike. Growth counts as the film's where it's near its composition, the precursor doesn't go on depositing with its residues, and no one foreign solid stays favoured, with over one atom a nm² of its foreign elements on the face, through all the doses (in unlimited growth, the precursor's) of the last cycle, or of most of the last ones where they swing. One usually is after some dose, so a real film may be impure. Growth doesn't count as self-limited where a longer dose of the precursor, or of a co-reactant with Al or Zn, was found to raise the deposit steeply, to several layers. All four functionals put every checked deposition from a halide, a carbonyl or RuO4 too far uphill, by about half of its enthalpy's mean size, so a lack of growth, or etching, may be false even where they agree. This model missed our pass mark against published processes (70% of each outcome right, and temperatures within 50 K, better than guessing their median and 75% in order). So did an earlier version, whose cases guided its changes. It ran at its own doses, on flat faces, and is fitted to no case, but wasn't built blind to any. Growth counted, self-limited or not, at any temperature that the paper tried, unless one foreign solid stayed favoured. The figures are rev-vdW-DF2's. Its new cases are too few for a pass. Of 6 processes that grew the metal, it grew it in 3, but all of those are just old cases with one more dose. In 6 that grew an oxide or a nitride, it grew no metal, but nothing else either. For 7 precursors, its temperatures of decomposition were a mean 219 K from the published ones (42% of the absolute temperature; +162 K with its sign), or 120 K (23%; +40 K) if their carbon can become graphite, against 85 K for guessing their median. Many of the published ones are only upper bounds, and one is disputed. On the old cases, which are no test of the changes, it grew the metal in 19 of the 24 that did (RPBE in 4, and rev-vdW-DF2 in 2 if every adsorbate crowds every other), and wrongly in 3 of the 11 that didn't. It was off by 78 K (16%; +58 K) in 18 lowest reported temperatures of growth, against 47 K for guessing, and by 267 K (50%; +255 K) in 8 of decomposition, or 126 K (24%; +37 K) with graphite, against 86 K. Temperatures outside 50 to 650 °C count as those ends, and without graphite 9 of the 15 precursors didn't decompose below 650 °C. Most of the processes that grew the metal burn the ligands of Ru, Rh or Ir, and none confirms the model's growth from a chloride, or of a silicide or an aluminide. The model also missed our pass mark on published processes for Co, Cu, Ni, Pt, W and four nitrides, with no silicide or aluminide among them. They were listed beforehand, but the model was then changed after runs on closely related cycles, and a few weren't calculated. In rev-vdW-DF2 it grew the metal in 13 of 15 that did (7 if every adsorbate crowds every other, and 4 in RPBE), though two of those were only a Cu precursor's own decomposition. The count stayed at 13 until more of nitrogen's steps were added, which made it 14, but that came after these results had been seen, so the gain is no test. It grew the metal in just 2 of 12 more that had been set aside as poorer tests. It grew a conducting nitride in 2 of 10 that did, and only from 450 °C. Of 28 that gave an oxide, another nitride or nothing, it wrongly grew the conductor in 11 (4 with that crowding), and nothing in 14. With O₂ or O₃ as the only co-reactant, all 12 processes of Co, Cu, Ni and W really gave oxides, but it gave the metal in 7. It was off by a mean 122 K (23% of the absolute temperature; +89 K with its sign) in 11 lowest reported temperatures of growth, most of all on the nitrides, against 79 K for guessing their median. In 11 temperatures of decomposition, many only bounds and none on Cu or Ni, it was off by 264 K (51%; +264 K), or 135 K (26%; +84 K) with graphite, against 66 K. Those figures count as 650 °C the 2 that didn't grow below that, and the 7 that didn't decompose (1 with graphite)."], "members": [{"member": "Mo(110)", "note": "No temperature can be given in RPBE. The precursor's carbon has no sink in the model's main runs, so any that stays shuts the face, and limits the growth by assumption. A lack of deposition by the precursor alone, or a window's upper end, is therefore no sign that it's stable. In the other limit, if its carbon can also become graphite with no barrier, which may be too easy, the precursor alone first goes on depositing at 550 °C in rev-vdW-DF2. Only bare C atoms and chains become graphite, so any other fragments can jam the face, and delay that by over 100 K. Near or below the simulated amounts of C*, DFT's layers rebuild the face or react, so their saturation is unsure, and a real face may go on reacting.", "rev-vdW-DF2": 823.0, "r²SCAN+rVV10": 873.0, "optB88-vdW": 823.0}, {"member": "Mo(111)", "note": "No temperature can be given in RPBE. The precursor's carbon has no sink in the model's main runs, so any that stays shuts the face, and limits the growth by assumption. A lack of deposition by the precursor alone, or a window's upper end, is therefore no sign that it's stable. In the other limit, if its carbon can also become graphite with no barrier, which may be too easy, the precursor alone first goes on depositing at 225 °C in rev-vdW-DF2. Only bare C atoms and chains become graphite, so any other fragments can jam the face, and delay that by over 100 K. Near or below the simulated amounts of N*, DFT's layers rebuild the face or react, so their saturation is unsure, and a real face may go on reacting.", "rev-vdW-DF2": 498.0, "r²SCAN+rVV10": 523.0, "optB88-vdW": 523.0}, {"member": "Mo(321)", "note": "No temperature can be given in RPBE. With shared crowding, 573 K. In the model all sites are alike, and each fragment and top has the best place that was found, so on this face every site can act as the step's edge, and the terraces have no paths of their own. The precursor's carbon has no sink in the model's main runs, so any that stays shuts the face, and limits the growth by assumption. A lack of deposition by the precursor alone, or a window's upper end, is therefore no sign that it's stable. In the other limit, if its carbon can also become graphite with no barrier, which may be too easy, the precursor alone first goes on depositing at 325 °C in rev-vdW-DF2. Only bare C atoms and chains become graphite, so any other fragments can jam the face, and delay that by over 100 K. Near or below the simulated amounts of C*, DFT's layers rebuild the face or react, so their saturation is unsure, and a real face may go on reacting.", "rev-vdW-DF2": 598.0, "r²SCAN+rVV10": 598.0, "optB88-vdW": 598.0}], "agreement": {"margin": 25.0, "all methods": {"on_each_member's_sign": {"agree": 3, "disagree": 0}, "on_each_pair's_order": {"agree": 3, "disagree": 0}}, "r²SCAN+rVV10 against rev-vdW-DF2": {"on_each_member's_sign": {"agree": 3, "disagree": 0}, "on_each_pair's_order": {"agree": 3, "disagree": 0}, "mean_difference": 25.0, "mean_absolute_difference_as_percent_of_the_mean_size": 3.9, "mean_absolute_difference_in_changes_between_members_as_percent_of_their_mean_size": 15.4}, "optB88-vdW against rev-vdW-DF2": {"on_each_member's_sign": {"agree": 3, "disagree": 0}, "on_each_pair's_order": {"agree": 3, "disagree": 0}, "mean_difference": 8.33, "mean_absolute_difference_as_percent_of_the_mean_size": 1.3, "mean_absolute_difference_in_changes_between_members_as_percent_of_their_mean_size": 7.7}}}, {"quantity": "the width of the film's window of self-limited growth up to 400 °C, in K (25 for each temperature in it)", "methods_and_checks": ["Our own mean-field simulations of thermal ALD on one face of the film, every 25 °C from 50 to 650 °C, with rate constants from plane-wave DFT: rev-vdW-DF2's structures and vibrations, and each functional's single points. Doses are 10 Pa of the precursor for 2 s and 100 Pa of each co-reactant for 10 s. optB88-vdW is close kin to rev-vdW-DF2, and RPBE has no dispersion, which can give a molecule a false barrier to landing. The model has only the film's own surface and buries free carbon only where a quantity says so, so it can miss the decomposition that ends a real window. It assumes that by-products never return, so that an uphill cycle can run, that a dose of Si or B limits itself, and that just one layer of a compound film can react in a cycle, and mixes freely. It also assumes that H and a co-reactant's own species don't crowd the precursor's, though in DFT's layers they do. Many windows rest on that, so a note gives rev-vdW-DF2's value with shared crowding where it differs. Each cycle has its own list of steps, whose choice can change a carbon-bearing precursor's growth hundreds of times, and decide whether there is any. A full layer can jam, since a step's products need their whole size in it, which can give a false lack of growth. Growth can be very sensitive to those sizes: making one residue 7% smaller cut one cycle's a hundredfold, and giving fragments that differ only in H their own sizes, in place of one, moved some onsets by over 200 K, in several functionals alike. Growth counts as the film's where it's near its composition, the precursor doesn't go on depositing with its residues, and no one foreign solid stays favoured, with over one atom a nm² of its foreign elements on the face, through all the doses (in unlimited growth, the precursor's) of the last cycle, or of most of the last ones where they swing. One usually is after some dose, so a real film may be impure. Growth doesn't count as self-limited where a longer dose of the precursor, or of a co-reactant with Al or Zn, was found to raise the deposit steeply, to several layers. All four functionals put every checked deposition from a halide, a carbonyl or RuO4 too far uphill, by about half of its enthalpy's mean size, so a lack of growth, or etching, may be false even where they agree. This model missed our pass mark against published processes (70% of each outcome right, and temperatures within 50 K, better than guessing their median and 75% in order). So did an earlier version, whose cases guided its changes. It ran at its own doses, on flat faces, and is fitted to no case, but wasn't built blind to any. Growth counted, self-limited or not, at any temperature that the paper tried, unless one foreign solid stayed favoured. The figures are rev-vdW-DF2's. Its new cases are too few for a pass. Of 6 processes that grew the metal, it grew it in 3, but all of those are just old cases with one more dose. In 6 that grew an oxide or a nitride, it grew no metal, but nothing else either. For 7 precursors, its temperatures of decomposition were a mean 219 K from the published ones (42% of the absolute temperature; +162 K with its sign), or 120 K (23%; +40 K) if their carbon can become graphite, against 85 K for guessing their median. Many of the published ones are only upper bounds, and one is disputed. On the old cases, which are no test of the changes, it grew the metal in 19 of the 24 that did (RPBE in 4, and rev-vdW-DF2 in 2 if every adsorbate crowds every other), and wrongly in 3 of the 11 that didn't. It was off by 78 K (16%; +58 K) in 18 lowest reported temperatures of growth, against 47 K for guessing, and by 267 K (50%; +255 K) in 8 of decomposition, or 126 K (24%; +37 K) with graphite, against 86 K. Temperatures outside 50 to 650 °C count as those ends, and without graphite 9 of the 15 precursors didn't decompose below 650 °C. Most of the processes that grew the metal burn the ligands of Ru, Rh or Ir, and none confirms the model's growth from a chloride, or of a silicide or an aluminide. The model also missed our pass mark on published processes for Co, Cu, Ni, Pt, W and four nitrides, with no silicide or aluminide among them. They were listed beforehand, but the model was then changed after runs on closely related cycles, and a few weren't calculated. In rev-vdW-DF2 it grew the metal in 13 of 15 that did (7 if every adsorbate crowds every other, and 4 in RPBE), though two of those were only a Cu precursor's own decomposition. The count stayed at 13 until more of nitrogen's steps were added, which made it 14, but that came after these results had been seen, so the gain is no test. It grew the metal in just 2 of 12 more that had been set aside as poorer tests. It grew a conducting nitride in 2 of 10 that did, and only from 450 °C. Of 28 that gave an oxide, another nitride or nothing, it wrongly grew the conductor in 11 (4 with that crowding), and nothing in 14. With O₂ or O₃ as the only co-reactant, all 12 processes of Co, Cu, Ni and W really gave oxides, but it gave the metal in 7. It was off by a mean 122 K (23% of the absolute temperature; +89 K with its sign) in 11 lowest reported temperatures of growth, most of all on the nitrides, against 79 K for guessing their median. In 11 temperatures of decomposition, many only bounds and none on Cu or Ni, it was off by 264 K (51%; +264 K), or 135 K (26%; +84 K) with graphite, against 66 K. Those figures count as 650 °C the 2 that didn't grow below that, and the 7 that didn't decompose (1 with graphite)."], "members": [{"member": "Mo(110)", "note": "The precursor's carbon has no sink in the model's main runs, so any that stays shuts the face, and limits the growth by assumption. A lack of deposition by the precursor alone, or a window's upper end, is therefore no sign that it's stable. In the other limit, if its carbon can also become graphite with no barrier, which may be too easy, the precursor alone first goes on depositing at 550 °C in rev-vdW-DF2. Only bare C atoms and chains become graphite, so any other fragments can jam the face, and delay that by over 100 K. Near or below the simulated amounts of C* and O*, DFT's layers rebuild the face or react, so their saturation is unsure, and a real face may go on reacting.", "rev-vdW-DF2": 0.0, "r²SCAN+rVV10": 0.0, "optB88-vdW": 0.0, "RPBE": 0.0}, {"member": "Mo(111)", "note": "With shared crowding, 0 K. The precursor's own deposition leaves 0 K of rev-vdW-DF2's window if its carbon can also become graphite with no barrier. At 375 °C rev-vdW-DF2 favours solid MoC after Mo((CH3)3CN)2(N(CH3)2)2, by 0.28 eV an atom; and MoO2 after H2O, by 0.63 eV an atom. The model keeps such atoms on top, for another dose to remove, so a real film may be less pure, or that solid. The precursor's carbon has no sink in the model's main runs, so any that stays shuts the face, and limits the growth by assumption. A lack of deposition by the precursor alone, or a window's upper end, is therefore no sign that it's stable. In the other limit, if its carbon can also become graphite with no barrier, which may be too easy, the precursor alone first goes on depositing at 225 °C in rev-vdW-DF2. Only bare C atoms and chains become graphite, so any other fragments can jam the face, and delay that by over 100 K. Near or below the simulated amounts of N* and O*, DFT's layers rebuild the face or react, so their saturation is unsure, and a real face may go on reacting.", "rev-vdW-DF2": 75.0, "r²SCAN+rVV10": 25.0, "optB88-vdW": 50.0, "RPBE": 0.0}, {"member": "Mo(321)", "note": "With shared crowding, 0 K. The precursor's own deposition leaves 0 K of rev-vdW-DF2's window if its carbon can also become graphite with no barrier. At 375 °C rev-vdW-DF2 favours solid MoC after Mo((CH3)3CN)2(N(CH3)2)2, by 0.28 eV an atom; and MoO2 after H2O, by 0.39 eV an atom. The model keeps such atoms on top, for another dose to remove, so a real film may be less pure, or that solid. In the model all sites are alike, and each fragment and top has the best place that was found, so on this face every site can act as the step's edge, and the terraces have no paths of their own. The precursor's carbon has no sink in the model's main runs, so any that stays shuts the face, and limits the growth by assumption. A lack of deposition by the precursor alone, or a window's upper end, is therefore no sign that it's stable. In the other limit, if its carbon can also become graphite with no barrier, which may be too easy, the precursor alone first goes on depositing at 325 °C in rev-vdW-DF2. Only bare C atoms and chains become graphite, so any other fragments can jam the face, and delay that by over 100 K. Near or below the simulated amounts of C* and O*, DFT's layers rebuild the face or react, so their saturation is unsure, and a real face may go on reacting.", "rev-vdW-DF2": 75.0, "r²SCAN+rVV10": 50.0, "optB88-vdW": 75.0, "RPBE": 0.0}], "agreement": {"margin": 25.0, "all methods but RPBE": {"on_each_member's_sign": {"agree": 1, "disagree": 0, "too_close_to_tell": 2}, "on_each_pair's_order": {"agree": 1, "disagree": 0, "too_close_to_tell": 2}}, "all methods": {"on_each_member's_sign": {"agree": 0, "disagree": 0, "too_close_to_tell": 3}, "on_each_pair's_order": {"agree": 0, "disagree": 0, "too_close_to_tell": 3}}, "r²SCAN+rVV10 against rev-vdW-DF2": {"on_each_member's_sign": {"agree": 1, "disagree": 0, "too_close_to_tell": 2}, "on_each_pair's_order": {"agree": 1, "disagree": 0, "too_close_to_tell": 2}, "mean_difference": -25.0, "mean_absolute_difference_as_percent_of_the_mean_size": 50.0, "mean_absolute_difference_in_changes_between_members_as_percent_of_their_mean_size": 66.7}, "optB88-vdW against rev-vdW-DF2": {"on_each_member's_sign": {"agree": 2, "disagree": 0, "too_close_to_tell": 1}, "on_each_pair's_order": {"agree": 2, "disagree": 0, "too_close_to_tell": 1}, "mean_difference": -8.33, "mean_absolute_difference_as_percent_of_the_mean_size": 16.7, "mean_absolute_difference_in_changes_between_members_as_percent_of_their_mean_size": 33.3}, "RPBE against rev-vdW-DF2": {"on_each_member's_sign": {"agree": 0, "disagree": 0, "too_close_to_tell": 3}, "on_each_pair's_order": {"agree": 0, "disagree": 0, "too_close_to_tell": 3}, "mean_difference": -50.0, "mean_absolute_difference_as_percent_of_the_mean_size": 100.0, "mean_absolute_difference_in_changes_between_members_as_percent_of_their_mean_size": 100.0}}}]}